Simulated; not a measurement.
{"material": "amorphous Al₅₇Si₃₇La₆ oxynitride with 37% N", "family": "silicate, aluminate and oxynitride glasses", "design": {"Al": 57, "Mg": 0, "Sr": 0, "La": 6, "Y": 0, "Sc": 0, "Ta": 0, "Ti": 0, "nitrogen": 37}, "nominal_atomic_percent": {"Al": 23.54, "Si": 15.28, "La": 2.48, "O": 36.99, "N": 21.72}, "method": "One small cell of this glass, which a learned potential quenched from the melt. r²SCAN in the DFT code relaxed the atoms without spin, in a cell whose volume the potential had set, and HSE06 was run on the result. A gap lies between a cell's highest filled and lowest empty levels at Γ, so tail and defect states count. The formation energy is from the elements' crystals and O₂ and N₂ molecules, with no correction. The quench is many orders of magnitude faster than any real melt's, and the glass has no hydrogen or pores, so a deposited film may be denser or lighter. This composition may crystallise, unmix or lose nitrogen when it is really melted.", "check_against_measurements": "None of these values has been checked against measurements.", "atoms_in_the_cell": {"Al": 19, "La": 2, "N": 17, "O": 30, "Si": 12}, "shows_crystalline_order": false, "formation_energy_ev_per_atom": -2.362, "r2scan_gap_ev": 3.521, "hse06_gap_ev": 4.513, "relaxation": {"converged": true, "steps": 6, "energy_change_ev": -0.085, "largest_force_left_ev_per_angstrom": 0.058}, "structure_from_the_learned_potential": {"cubic_cell_side_angstrom": 9.863, "positions_angstrom": {"Al": [[3.882, 2.595, 6.458], [5.236, 5.391, 3.059], [5.22, 7.961, 6.262], [6.853, 3.003, 3.617], [8.921, 0.742, 3.816], [8.382, 2.379, 6.39], [1.278, 3.567, 7.013], [5.357, 0.632, 8.41], [1.425, 1.199, 1.868], [3.717, 2.509, 3.462], [2.098, 7.889, 2.471], [4.959, 3.07, 0.886], [4.037, 0.151, 1.231], [2.488, 6.56, 6.482], [6.167, 4.865, 6.154], [2.589, 4.742, 1.48], [8.107, 7.41, 6.67], [4.094, 7.709, 9.041], [4.213, 4.96, 8.58]], "La": [[8.34, 6.313, 3.294], [0.539, 6.509, 9.438]], "N": [[0.153, 4.001, 8.468], [5.596, 9.591, 2.087], [5.332, 1.431, 6.741], [0.449, 2.034, 3.183], [8.363, 4.029, 3.322], [4.276, 1.505, 9.75], [2.534, 2.388, 7.629], [8.042, 5.568, 9.395], [8.295, 0.113, 2.197], [7.644, 4.009, 6.804], [2.762, 2.286, 4.947], [4.056, 4.049, 2.451], [0.515, 0.167, 4.825], [7.583, 1.547, 4.851], [6.843, 0.463, 9.574], [0.779, 4.286, 1.429], [3.169, 4.004, 9.749]], "O": [[9.21, 7.435, 1.447], [2.352, 6.478, 1.479], [9.194, 6.216, 7.287], [1.804, 5.016, 6.29], [5.281, 1.992, 4.108], [1.436, 1.946, 0.193], [3.034, 6.481, 8.263], [5.274, 6.388, 9.337], [1.067, 9.323, 1.758], [3.344, 8.693, 0.353], [5.762, 4.055, 9.528], [8.803, 7.9, 5.135], [7.709, 8.813, 7.543], [9.39, 9.289, 9.53], [5.598, 9.238, 4.901], [1.006, 7.476, 3.793], [3.114, 1.329, 2.254], [4.645, 4.302, 6.94], [5.636, 7.085, 3.477], [6.436, 5.517, 1.743], [6.032, 4.527, 4.399], [3.927, 7.039, 5.684], [3.491, 8.646, 3.164], [4.862, 8.771, 7.838], [0.236, 2.659, 5.854], [6.51, 6.675, 6.325], [1.332, 7.899, 6.443], [8.698, 1.353, 7.755], [6.376, 2.277, 1.855], [8.954, 2.592, 0.957]], "Si": [[9.515, 3.357, 2.39], [0.567, 8.37, 5.106], [1.182, 1.754, 4.804], [2.892, 2.404, 9.218], [6.838, 0.668, 1.414], [0.297, 3.254, 0.089], [8.539, 4.827, 7.957], [5.094, 8.597, 3.335], [8.18, 0.096, 8.587], [5.972, 1.03, 5.263], [6.525, 5.449, 0.127], [9.337, 9.032, 1.284]]}}, "structure_relaxed_by_dft": {"cubic_cell_side_angstrom": 9.863, "positions_angstrom": {"Al": [[3.865, 2.591, 6.459], [5.234, 5.402, 3.065], [5.202, 7.957, 6.253], [6.86, 3.0, 3.627], [8.921, 0.72, 3.814], [8.378, 2.382, 6.396], [1.284, 3.578, 6.999], [5.355, 0.638, 8.407], [1.424, 1.199, 1.866], [3.71, 2.522, 3.473], [2.089, 7.876, 2.505], [4.957, 3.074, 0.878], [4.038, 0.17, 1.213], [2.486, 6.562, 6.482], [6.163, 4.866, 6.158], [2.595, 4.747, 1.487], [8.098, 7.398, 6.673], [4.114, 7.715, 9.035], [4.221, 4.976, 8.583]], "La": [[8.359, 6.3, 3.255], [0.599, 6.497, 9.395]], "N": [[0.151, 3.986, 8.451], [5.586, 9.604, 2.096], [5.338, 1.451, 6.748], [0.442, 2.03, 3.186], [8.361, 4.024, 3.315], [4.275, 1.518, 9.742], [2.517, 2.377, 7.62], [8.051, 5.538, 9.431], [8.302, 0.08, 2.184], [7.627, 4.001, 6.825], [2.747, 2.325, 4.947], [4.072, 4.05, 2.454], [0.516, 0.152, 4.832], [7.583, 1.543, 4.848], [6.838, 0.456, 9.571], [0.782, 4.285, 1.431], [3.172, 4.015, 9.754]], "O": [[9.288, 7.41, 1.417], [2.375, 6.482, 1.503], [9.181, 6.206, 7.302], [1.817, 5.019, 6.283], [5.28, 2.012, 4.119], [1.439, 1.961, 0.192], [3.046, 6.492, 8.261], [5.28, 6.381, 9.345], [1.074, 9.322, 1.761], [3.364, 8.709, 0.338], [5.765, 4.051, 9.523], [8.795, 7.878, 5.136], [7.713, 8.805, 7.543], [9.38, 9.292, 9.523], [5.585, 9.246, 4.901], [1.003, 7.455, 3.819], [3.109, 1.338, 2.25], [4.644, 4.316, 6.944], [5.604, 7.1, 3.469], [6.43, 5.526, 1.753], [6.046, 4.54, 4.397], [3.9, 7.06, 5.665], [3.468, 8.671, 3.178], [4.874, 8.776, 7.827], [0.228, 2.664, 5.845], [6.495, 6.677, 6.332], [1.308, 7.881, 6.465], [8.69, 1.345, 7.747], [6.395, 2.273, 1.853], [8.955, 2.585, 0.949]], "Si": [[9.516, 3.355, 2.38], [0.552, 8.354, 5.127], [1.183, 1.75, 4.816], [2.893, 2.418, 9.204], [6.841, 0.661, 1.409], [0.294, 3.261, 0.087], [8.53, 4.816, 7.977], [5.067, 8.616, 3.34], [8.17, 0.092, 8.577], [5.966, 1.038, 5.27], [6.528, 5.428, 0.141], [9.358, 9.011, 1.266]]}}, "run_times": ["a learned potential's quench at 7 K/ps in LAMMPS, 4 melts to a run, 4 runs (402 atoms): 4,159 to 4,541 s each on 4 vCPUs (AMD EPYC).", "a learned potential's quench of 6 small cells in LAMMPS (80 atoms): 299 s on 4 vCPUs (AMD EPYC).", "r²SCAN relaxation, 6 runs (80 to 82 atoms): 19 to 74 s each on 16 vCPUs (AMD EPYC, Intel Xeon).", "r²SCAN single point, 6 runs (80 to 82 atoms): 5 to 21 s each on 16 vCPUs (AMD EPYC, Intel Xeon).", "HSE06 single point, 6 runs (80 to 82 atoms): 11 to 52 s each on 16 vCPUs (AMD EPYC, Intel Xeon)."]}